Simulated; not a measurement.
{"material": "amorphous Y₃₂Si₂₈Mg₂₇Al₁₃ oxide", "family": "silicate, aluminate and oxynitride glasses", "design": {"Al": 13, "Mg": 27, "Sr": 0, "La": 0, "Y": 32, "Sc": 0, "Ta": 0, "Ti": 0, "nitrogen": 0}, "nominal_atomic_percent": {"Y": 12.77, "Si": 11.18, "Mg": 10.78, "Al": 5.19, "O": 60.08}, "method": "One small cell of this glass, which a learned potential quenched from the melt. r²SCAN in the DFT code relaxed the atoms without spin, in a cell whose volume the potential had set, and HSE06 was run on the result. A gap lies between a cell's highest filled and lowest empty levels at Γ, so tail and defect states count. The formation energy is from the elements' crystals and O₂ and N₂ molecules, with no correction. The quench is many orders of magnitude faster than any real melt's, and the glass has no hydrogen or pores, so a deposited film may be denser or lighter. This composition may crystallise or unmix when it is really melted.", "check_against_measurements": "None of these values has been checked against measurements.", "atoms_in_the_cell": {"Al": 4, "Mg": 9, "O": 48, "Si": 9, "Y": 10}, "shows_crystalline_order": false, "formation_energy_ev_per_atom": -3.232, "r2scan_gap_ev": 4.41, "hse06_gap_ev": 5.416, "relaxation": {"converged": true, "steps": 6, "energy_change_ev": -0.09, "largest_force_left_ev_per_angstrom": 0.026}, "structure_from_the_learned_potential": {"cubic_cell_side_angstrom": 10.049, "positions_angstrom": {"Al": [[3.721, 7.986, 3.053], [2.364, 0.755, 1.968], [4.403, 0.977, 9.617], [8.721, 2.095, 7.285]], "Mg": [[6.177, 10.011, 2.336], [8.808, 8.623, 6.352], [3.163, 3.459, 0.072], [1.452, 8.048, 1.321], [6.275, 3.276, 3.642], [9.888, 7.248, 3.653], [0.686, 4.227, 8.033], [3.643, 7.705, 9.292], [4.406, 9.586, 6.731]], "O": [[4.273, 3.178, 4.311], [2.03, 3.294, 6.828], [8.065, 6.459, 6.385], [2.978, 1.324, 0.457], [9.724, 7.324, 1.574], [4.553, 5.119, 6.802], [5.492, 8.306, 2.875], [0.834, 9.984, 1.667], [4.518, 9.511, 8.714], [9.693, 5.421, 4.659], [9.37, 2.112, 1.094], [7.947, 1.472, 8.733], [9.368, 3.006, 4.014], [1.346, 8.438, 9.373], [8.506, 8.628, 8.492], [5.625, 7.121, 8.39], [3.4, 7.51, 1.265], [4.166, 5.295, 9.553], [8.801, 4.299, 9.836], [6.525, 4.662, 8.522], [6.861, 1.136, 3.779], [0.201, 4.514, 2.08], [0.337, 1.571, 7.773], [7.047, 4.613, 4.896], [9.683, 9.059, 4.409], [2.875, 0.835, 6.747], [2.715, 7.011, 7.653], [0.927, 1.277, 5.205], [4.655, 2.541, 8.837], [8.243, 1.137, 5.931], [3.169, 9.721, 3.074], [6.304, 3.949, 1.805], [0.72, 8.372, 6.725], [6.876, 9.028, 5.637], [3.892, 8.235, 5.39], [7.159, 7.024, 0.598], [1.918, 7.414, 3.702], [4.381, 6.203, 3.72], [1.887, 4.386, 4.096], [7.859, 7.146, 3.239], [5.536, 1.122, 6.147], [5.828, 0.796, 0.599], [3.502, 4.126, 1.908], [0.306, 6.158, 8.211], [8.949, 3.878, 6.826], [7.945, 9.326, 1.429], [2.073, 2.178, 2.918], [1.23, 3.63, 9.826]], "Si": [[6.834, 0.589, 5.35], [8.395, 4.998, 5.687], [3.026, 3.438, 3.281], [9.951, 3.609, 0.731], [5.169, 5.539, 8.272], [1.515, 1.74, 6.618], [1.204, 7.513, 8.02], [0.276, 4.217, 3.669], [8.153, 7.692, 1.738]], "Y": [[5.037, 5.747, 1.609], [6.64, 9.022, 9.419], [2.996, 6.18, 5.454], [8.179, 6.183, 8.731], [6.86, 2.958, 10.0], [4.275, 2.864, 6.626], [1.837, 9.315, 4.977], [6.221, 7.116, 4.675], [9.752, 0.232, 9.728], [9.483, 0.972, 3.384]]}}, "structure_relaxed_by_dft": {"cubic_cell_side_angstrom": 10.049, "positions_angstrom": {"Al": [[3.723, 7.997, 3.03], [2.354, 0.748, 1.962], [4.403, 0.984, 9.619], [8.749, 2.09, 7.289]], "Mg": [[6.193, 10.036, 2.34], [8.82, 8.613, 6.319], [3.154, 3.456, 0.073], [1.446, 8.011, 1.289], [6.281, 3.273, 3.639], [9.909, 7.248, 3.638], [0.688, 4.231, 8.063], [3.63, 7.717, 9.273], [4.437, 9.592, 6.728]], "O": [[4.251, 3.151, 4.295], [2.04, 3.307, 6.845], [8.069, 6.452, 6.385], [2.983, 1.33, 0.463], [9.711, 7.338, 1.562], [4.548, 5.12, 6.81], [5.488, 8.35, 2.899], [0.826, 9.969, 1.649], [4.526, 9.522, 8.711], [9.689, 5.427, 4.662], [9.358, 2.138, 1.126], [7.977, 1.475, 8.734], [9.359, 3.011, 4.017], [1.335, 8.443, 9.338], [8.489, 8.613, 8.479], [5.601, 7.117, 8.421], [3.414, 7.526, 1.247], [4.142, 5.273, 9.542], [8.8, 4.318, 9.859], [6.521, 4.671, 8.533], [6.89, 1.143, 3.791], [0.203, 4.533, 2.095], [0.365, 1.574, 7.782], [7.048, 4.565, 4.922], [9.691, 9.065, 4.384], [2.89, 0.854, 6.73], [2.709, 6.991, 7.654], [0.918, 1.281, 5.216], [4.646, 2.546, 8.834], [8.271, 1.119, 5.949], [3.145, 9.719, 3.076], [6.286, 3.928, 1.807], [0.713, 8.314, 6.69], [6.888, 9.039, 5.632], [3.916, 8.229, 5.406], [7.142, 7.022, 0.606], [1.92, 7.42, 3.707], [4.392, 6.216, 3.704], [1.88, 4.371, 4.116], [7.862, 7.139, 3.235], [5.572, 1.14, 6.155], [5.84, 0.815, 0.594], [3.468, 4.118, 1.91], [0.304, 6.148, 8.222], [8.953, 3.881, 6.85], [7.93, 9.319, 1.423], [2.026, 2.175, 2.898], [1.221, 3.624, 9.849]], "Si": [[6.865, 0.596, 5.36], [8.39, 4.989, 5.695], [2.995, 3.418, 3.28], [9.946, 3.629, 0.75], [5.158, 5.539, 8.281], [1.53, 1.756, 6.614], [1.204, 7.493, 7.999], [0.268, 4.213, 3.683], [8.145, 7.687, 1.736]], "Y": [[5.011, 5.707, 1.593], [6.628, 8.999, 9.444], [2.993, 6.203, 5.429], [8.185, 6.191, 8.74], [6.874, 2.954, 10.003], [4.289, 2.873, 6.623], [1.845, 9.327, 4.975], [6.21, 7.155, 4.656], [9.775, 0.224, 9.729], [9.486, 0.981, 3.358]]}}, "run_times": ["a learned potential's quench at 7 K/ps in LAMMPS, 4 melts to a run, 4 runs (398 to 401 atoms): 3,438 to 3,697 s each on 4 vCPUs (AMD EPYC).", "a learned potential's quench of 6 small cells in LAMMPS (80 atoms): 309 s on 4 vCPUs (AMD EPYC).", "r²SCAN relaxation, 6 runs (78 to 80 atoms): 32 to 63 s each on 16 vCPUs (Intel Xeon).", "r²SCAN single point, 6 runs (78 to 80 atoms): 8 to 15 s each on 16 vCPUs (Intel Xeon).", "HSE06 single point, 6 runs (78 to 80 atoms): 24 to 42 s each on 16 vCPUs (Intel Xeon)."]}